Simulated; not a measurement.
{"series": "Mo clusters on TiN(111), with a full layer of O in the places of the next N, and H on one O in three", "what_changes": "the number of atoms", "about": "These values are gathered from the members' own records, and the series may have further members that aren't given here. A pair of members is compared in the methods that have both. The methods disagree on it if two put it in opposite orders, each by more than any stated margin, and it's otherwise too close to tell if one is within that margin. Signs are counted likewise. A percentage is null where the mean size is within the margin. Agreement between methods doesn't show that they're right.", "quantities": [{"quantity": "heaped less flat, for the whole cluster (positive if flat is lower), in eV", "methods_and_checks": ["Slab DFT in our DFT code, on the lowest flat and heaped clusters that a search with learned potentials and DFT found. Each semilocal method relaxed those, and any hybrid's or VASP's values are single points. A positive binding is a gain. One that breaks or much stretches a bond of the slab counts as reacted, and is used only where no other was found, or where most clusters react. A cluster is heaped if an atom sits on top of others, or stands over 1.2 Å above one and clearly further from the slab, so an upright one counts. Any other is called flat, and can be tilted, puckered or even three-dimensional. Either may be a saddle. This method missed our own marks against measurements. In r²SCAN+rVV10, dimers' binding on metals had a median error of 47% (0.09 eV; always guessing the measured median gives 34%), too strong in 6 of 14, with the right sign in 10 of 11 changes over 0.1 eV. Lone atoms' binding, nearly all on metals, had a median error of 26% (0.53 eV; always guessing the measured median gives 15%), too strong in 21 of 26, with the right sign in 48 of 62 changes over 0.1 eV. Whether the flat cluster of six is the lower gave the observed wetting in 50 of 59 pairs, and wrongly said 'wets' in 9 and 'does not wet' in 0, while guessing that metals alone are wetted gets 50. No nitride, silica or passivated face was among these. The search can miss a form's lowest cluster, and the slab, its mesh or a sheet's cell can be too small. A search of twice the effort from another seed, on 25 random pairs whose surface mostly stays intact, ended over 0.1 eV lower for 8 of 129 structures and as much higher for 1 (by at most 1.2 eV, or 11% of that one's binding against free atoms). It found 6 forms that the first hadn't, and missed 3. With a denser mesh (and a metal one layer thicker) or a wider sheet, the binding per atom of 12 clusters of four against free atoms moved by at most 0.09 eV (2%). Heaped less flat moved by at most 0.11 eV (10% of its mean size), but for one case whose new search missed the lowest heap, by 2.0 eV."], "members": [{"member": "2 atoms", "note": "Its own record lists doubts.", "r²SCAN+rVV10": 0.5, "RPBE": 0.22, "PBEsol": 0.43}, {"member": "3 atoms", "note": "Its flat form's atoms differ in height by 1.2 Å, so that form isn't a level layer. A reacted structure lies 2.0 eV lower in r²SCAN+rVV10. Its own record lists doubts.", "r²SCAN+rVV10": -0.01, "RPBE": 0.02, "PBEsol": 0.0}, {"member": "4 atoms", "note": "A reacted structure lies 2.2 eV lower in r²SCAN+rVV10. Its own record lists doubts.", "r²SCAN+rVV10": -0.47, "RPBE": -0.44}, {"member": "5 atoms", "note": "A reacted structure lies 1.9 eV lower in r²SCAN+rVV10. Its own record lists doubts.", "r²SCAN+rVV10": -1.18, "RPBE": -1.59, "PBEsol": -1.41}], "agreement": {"margin": 0.05, "all methods": {"on_each_member's_sign": {"agree": 3, "disagree": 0, "too_close_to_tell": 1}, "on_each_pair's_order": {"agree": 6, "disagree": 0}}, "RPBE against r²SCAN+rVV10": {"on_each_member's_sign": {"agree": 3, "disagree": 0, "too_close_to_tell": 1}, "on_each_pair's_order": {"agree": 6, "disagree": 0}, "mean_difference": -0.158, "mean_absolute_difference_as_percent_of_the_mean_size": 34.7, "mean_absolute_difference_in_changes_between_members_as_percent_of_their_mean_size": 29.6}, "PBEsol against r²SCAN+rVV10": {"on_each_member's_sign": {"agree": 2, "disagree": 0, "too_close_to_tell": 1}, "on_each_pair's_order": {"agree": 3, "disagree": 0}, "mean_difference": -0.0967, "mean_absolute_difference_as_percent_of_the_mean_size": 18.3, "mean_absolute_difference_in_changes_between_members_as_percent_of_their_mean_size": 14.3}}}, {"quantity": "binding of the last atom, against a lone adatom, in eV", "methods_and_checks": ["Slab DFT in our DFT code, on the lowest flat and heaped clusters that a search with learned potentials and DFT found. Each semilocal method relaxed those, and any hybrid's or VASP's values are single points. A positive binding is a gain. One that breaks or much stretches a bond of the slab counts as reacted, and is used only where no other was found, or where most clusters react. A cluster is heaped if an atom sits on top of others, or stands over 1.2 Å above one and clearly further from the slab, so an upright one counts. Any other is called flat, and can be tilted, puckered or even three-dimensional. Either may be a saddle. This method missed our own marks against measurements. In r²SCAN+rVV10, dimers' binding on metals had a median error of 47% (0.09 eV; always guessing the measured median gives 34%), too strong in 6 of 14, with the right sign in 10 of 11 changes over 0.1 eV. Lone atoms' binding, nearly all on metals, had a median error of 26% (0.53 eV; always guessing the measured median gives 15%), too strong in 21 of 26, with the right sign in 48 of 62 changes over 0.1 eV. Whether the flat cluster of six is the lower gave the observed wetting in 50 of 59 pairs, and wrongly said 'wets' in 9 and 'does not wet' in 0, while guessing that metals alone are wetted gets 50. No nitride, silica or passivated face was among these. The search can miss a form's lowest cluster, and the slab, its mesh or a sheet's cell can be too small. A search of twice the effort from another seed, on 25 random pairs whose surface mostly stays intact, ended over 0.1 eV lower for 8 of 129 structures and as much higher for 1 (by at most 1.2 eV, or 11% of that one's binding against free atoms). It found 6 forms that the first hadn't, and missed 3. With a denser mesh (and a metal one layer thicker) or a wider sheet, the binding per atom of 12 clusters of four against free atoms moved by at most 0.09 eV (2%). Heaped less flat moved by at most 0.11 eV (10% of its mean size), but for one case whose new search missed the lowest heap, by 2.0 eV."], "members": [{"member": "2 atoms", "note": "Its own record lists doubts.", "r²SCAN+rVV10": 2.12, "RPBE": 2.1, "PBEsol": 1.35}, {"member": "3 atoms", "note": "Its flat form's atoms differ in height by 1.2 Å, so that form isn't a level layer. A reacted structure lies 2.0 eV lower in r²SCAN+rVV10. Its own record lists doubts.", "r²SCAN+rVV10": 1.57, "RPBE": 1.95, "PBEsol": 1.69}, {"member": "4 atoms", "note": "A reacted structure lies 2.2 eV lower in r²SCAN+rVV10. Its own record lists doubts.", "r²SCAN+rVV10": 2.75, "RPBE": 2.37, "PBEsol": 2.28}, {"member": "5 atoms", "note": "A reacted structure lies 1.9 eV lower in r²SCAN+rVV10. Its own record lists doubts.", "r²SCAN+rVV10": 2.84, "RPBE": 3.05, "PBEsol": 3.14}, {"member": "6 atoms", "note": "A reacted structure lies 1.2 eV lower in r²SCAN+rVV10. Its own record lists doubts.", "r²SCAN+rVV10": 3.32, "RPBE": 3.47, "PBEsol": 3.33}], "agreement": {"margin": 0.05, "all methods": {"on_each_member's_sign": {"agree": 5, "disagree": 0}, "on_each_pair's_order": {"agree": 9, "disagree": 1}}, "RPBE against r²SCAN+rVV10": {"on_each_member's_sign": {"agree": 5, "disagree": 0}, "on_each_pair's_order": {"agree": 10, "disagree": 0}, "mean_difference": 0.068, "mean_absolute_difference_as_percent_of_the_mean_size": 9.0, "mean_absolute_difference_in_changes_between_members_as_percent_of_their_mean_size": 41.5}, "PBEsol against r²SCAN+rVV10": {"on_each_member's_sign": {"agree": 5, "disagree": 0}, "on_each_pair's_order": {"agree": 9, "disagree": 1}, "mean_difference": -0.162, "mean_absolute_difference_as_percent_of_the_mean_size": 13.3, "mean_absolute_difference_in_changes_between_members_as_percent_of_their_mean_size": 64.7}}}, {"quantity": "energy per atom over the bulk metal, in eV", "methods_and_checks": ["Slab DFT in our DFT code, on the lowest flat and heaped clusters that a search with learned potentials and DFT found. Each semilocal method relaxed those, and any hybrid's or VASP's values are single points. A positive binding is a gain. One that breaks or much stretches a bond of the slab counts as reacted, and is used only where no other was found, or where most clusters react. A cluster is heaped if an atom sits on top of others, or stands over 1.2 Å above one and clearly further from the slab, so an upright one counts. Any other is called flat, and can be tilted, puckered or even three-dimensional. Either may be a saddle. This method missed our own marks against measurements. In r²SCAN+rVV10, dimers' binding on metals had a median error of 47% (0.09 eV; always guessing the measured median gives 34%), too strong in 6 of 14, with the right sign in 10 of 11 changes over 0.1 eV. Lone atoms' binding, nearly all on metals, had a median error of 26% (0.53 eV; always guessing the measured median gives 15%), too strong in 21 of 26, with the right sign in 48 of 62 changes over 0.1 eV. Whether the flat cluster of six is the lower gave the observed wetting in 50 of 59 pairs, and wrongly said 'wets' in 9 and 'does not wet' in 0, while guessing that metals alone are wetted gets 50. No nitride, silica or passivated face was among these. The search can miss a form's lowest cluster, and the slab, its mesh or a sheet's cell can be too small. A search of twice the effort from another seed, on 25 random pairs whose surface mostly stays intact, ended over 0.1 eV lower for 8 of 129 structures and as much higher for 1 (by at most 1.2 eV, or 11% of that one's binding against free atoms). It found 6 forms that the first hadn't, and missed 3. With a denser mesh (and a metal one layer thicker) or a wider sheet, the binding per atom of 12 clusters of four against free atoms moved by at most 0.09 eV (2%). Heaped less flat moved by at most 0.11 eV (10% of its mean size), but for one case whose new search missed the lowest heap, by 2.0 eV."], "members": [{"member": "2 atoms", "note": "Its own record lists doubts.", "r²SCAN+rVV10": 3.67, "RPBE": 3.45, "PBEsol": 3.88}, {"member": "3 atoms", "note": "Its flat form's atoms differ in height by 1.2 Å, so that form isn't a level layer. A reacted structure lies 2.0 eV lower in r²SCAN+rVV10. Its own record lists doubts.", "r²SCAN+rVV10": 3.5, "RPBE": 3.15, "PBEsol": 3.54}, {"member": "4 atoms", "note": "A reacted structure lies 2.2 eV lower in r²SCAN+rVV10. Its own record lists doubts.", "r²SCAN+rVV10": 3.12, "RPBE": 2.89, "PBEsol": 3.22}, {"member": "5 atoms", "note": "A reacted structure lies 1.9 eV lower in r²SCAN+rVV10. Its own record lists doubts.", "r²SCAN+rVV10": 2.88, "RPBE": 2.6, "PBEsol": 2.86}, {"member": "6 atoms", "note": "A reacted structure lies 1.2 eV lower in r²SCAN+rVV10. Its own record lists doubts.", "r²SCAN+rVV10": 2.63, "RPBE": 2.34, "PBEsol": 2.59}], "agreement": {"margin": 0.04, "all methods": {"on_each_member's_sign": {"agree": 5, "disagree": 0}, "on_each_pair's_order": {"agree": 10, "disagree": 0}}, "RPBE against r²SCAN+rVV10": {"on_each_member's_sign": {"agree": 5, "disagree": 0}, "on_each_pair's_order": {"agree": 10, "disagree": 0}, "mean_difference": -0.274, "mean_absolute_difference_as_percent_of_the_mean_size": 8.7, "mean_absolute_difference_in_changes_between_members_as_percent_of_their_mean_size": 11.9}, "PBEsol against r²SCAN+rVV10": {"on_each_member's_sign": {"agree": 5, "disagree": 0}, "on_each_pair's_order": {"agree": 10, "disagree": 0}, "mean_difference": 0.058, "mean_absolute_difference_as_percent_of_the_mean_size": 2.6, "mean_absolute_difference_in_changes_between_members_as_percent_of_their_mean_size": 23.0}}}]}